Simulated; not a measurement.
{"property": "ideal tensile strength", "host": "InP", "host_structure": "wurtzite", "load": "tension along [1 0 -1 0]", "series": ["Ideal strengths of wurtzite InP", "The ideal strength of wurtzite crystals in tension along [1 0 -1 0]"], "definition": "The crystal is stretched along [1 0 -1 0], which is z, with its atoms and the other five stresses relaxed. The x axis is along [-1 2 -1 0]. The ideal strength is the first peak of the true stress against the engineering strain, along a path that keeps the cell's periodicity and the symmetry that the load leaves. It is an upper bound for a crystal with no defects, and real ones usually fail far below it.", "method": "r²SCAN, PBEsol and RPBE each relaxed the crystal and followed its own path, in VASP 6.6.1 (a patched build), in a cell of 4 atoms with 1,152 k-points and Gaussian smearing of 0.1 eV. All values are from plane waves to 600 eV and the PAW datasets In_d_GW and P_h. Stresses were corrected for the basis's Pulay stress. An optimiser of ours relaxed whatever the load's symmetry leaves free, until what was left should change the stress by about 1% or 0.02 GPa, though a point, even the peak, can be some 6% high where the crystal is about to give way. The highest point was then nudged, within that symmetry, and relaxed again more tightly. A fall of under 2% or 0.03 GPa isn't counted as a peak. The peak is the highest calculated point, so its strain can be off by half a step, and its stress can be about 2% low. HSE06 is a single point at r²SCAN's peak, on 81 k-points. Its stress is the slope of its energy along that path, with r²SCAN's change to the finer mesh added, so it only estimates its own peak. The runs had no spin, and at the highest stress a start from parallel moments found no lower state. r²SCAN's path was tested near its highest stress, and further back if it was unstable there. The test took the phonons by finite displacements (Phonopy), at the 8 wavevectors of a supercell of 32 atoms with 24 k-points, and long waves in every direction from the elastic constants under that stress. It misses instabilities at other wavevectors, and any that has healed by that strain. Wavevectors are in the conventional cell's reciprocal vectors. Gaps are those on the k-mesh. There is no spin–orbit coupling, zero-point motion or temperature.", "known_errors": "On the cases calculated so far, the main method missed its check against published measurements, most of them taken from abstracts or at second hand: the limit in tension should be at least the strength of the best whiskers, nanowires and sheets, and was 2.4 times that at the median of 31 axes. But it was over 10% below in 5, mostly fcc metals along [1 1 0], whose measurements are themselves doubtful. Over all, the order was right in 84% of the pairs whose measurements differ by over 30%. In a sample of cases, a finer k-mesh with less smearing moved most peaks by under 1%, but several metals' by up to 7%. Where a curve pauses, the mesh can also decide whether that pause counts as the first peak, and so change the value severalfold. Single points in a second code, our DFT code, on the same structures gave most peak stresses within 2%, and all over 1 GPa within 6%. Where PBEsol's peak was estimated in the same way as HSE06's, as a test, it missed that functional's own by 1% at the median, but by over 10% in a few cases.", "peak_stress_GPa": {"r2SCAN": 12.3, "PBEsol": 11.9, "RPBE": 9.2, "HSE06": 12.5}, "agreement": "The methods span 3.3 GPa, or 29% of their mean size.", "strain_at_the_peak_percent": {"r2SCAN": 18.4, "PBEsol": 20.0, "RPBE": 16.4}, "how_the_path_ends": {"r2SCAN, PBEsol and RPBE": "The stress passes through a smooth peak."}, "earlier_instability": "In r²SCAN no tested phonon or long wave is clearly unstable at a strain of 17.5%, where the stress is 100% of its highest.", "peak_stress_over_modulus_under_this_load_r2SCAN": 0.132, "unstrained_crystal": {"space_group": "P6_3mc (186)", "conventional_cell_to_which_the_indices_refer": {"r2SCAN": {"a_ang": 4.168, "c_ang": 6.845, "gamma": 120.0}, "PBEsol": {"a_ang": 4.149, "c_ang": 6.811, "gamma": 120.0}, "RPBE": {"a_ang": 4.248, "c_ang": 6.967, "gamma": 120.0}}, "modulus_under_this_load_from_the_elastic_constants_r2SCAN_GPa": 93, "the_same_from_a_parabola_through_the_path's_first_three_points_r2SCAN_GPa": 93, "structure_r2SCAN": {"cell_ang": [[-2.084, 0.0, 3.61], [4.168, 0.0, 0.0], [0.0, 6.845, 0.0]], "atoms_ang": ["In 2.084 0.008 1.203", "In 0.000 3.431 2.407", "P 2.084 2.572 1.203", "P 0.000 5.994 2.407"]}}, "path_r2SCAN": {"columns": ["strain_percent", "stress_GPa", "energy_meV_per_atom", "volume_change_percent", "strain_along_x_percent", "strain_along_y_percent", "the_In–P_bond_that_stretches_most_ang", "gap_eV"], "rows": ["0.0 | 0.0 | 0.0 | 0.0 | 0.0 | 0.0 | 2.555 | 1.09", "1.0 | 0.93 | 0.7 | 0.5 | -0.4 | -0.2 | 2.564 | 1.04", "2.5 | 2.32 | 4.6 | 1.2 | -0.9 | -0.5 | 2.58 | 0.95", "5.0 | 4.57 | 18.2 | 2.4 | -1.6 | -0.9 | 2.608 | 0.79", "7.5 | 6.7 | 40.2 | 3.6 | -2.2 | -1.5 | 2.642 | 0.6", "10.0 | 8.62 | 69.8 | 4.9 | -2.8 | -2.0 | 2.681 | 0.41", "12.5 | 10.3 | 106.0 | 6.2 | -3.2 | -2.5 | 2.729 | 0.19", "15.0 | 11.5 | 147.2 | 7.6 | -3.5 | -3.0 | 2.784 | 0.0", "17.5 | 12.2 | 191.8 | 9.0 | -3.7 | -3.6 | 2.85 | 0.0", "18.4 | 12.3 | 207.3 | 9.6 | -3.8 | -3.7 | 2.884 | 0.0", "20.0 | 12.1 | 237.3 | 10.8 | -3.8 | -4.0 | 2.953 | 0.0", "22.5 | 10.4 | 279.8 | 13.4 | -3.4 | -4.1 | 3.118 | 0.14"]}, "tests_of_stability_r2SCAN": {"columns": ["strain_percent", "lowest_phonon", "stiffness_of_the_softest_long_wave_GPa"], "rows": ["17.5 | 1.30 THz at q = (0, 0, 0.5) | 10.3"]}, "path_PBEsol_strain_percent_and_stress_GPa": "0.0 0.0; 1.0 0.88; 2.5 2.2; 5.0 4.34; 7.5 6.39; 10.0 8.21; 12.5 9.71; 15.0 10.9; 17.5 11.7; 20.0 11.9; 22.5 11.7; 25.0 8.25", "path_RPBE_strain_percent_and_stress_GPa": "0.0 -0.01; 1.0 0.81; 2.5 2.0; 5.0 3.88; 7.5 5.63; 10.0 7.14; 12.5 8.34; 15.0 9.1; 16.4 9.2; 17.5 9.13; 18.8 8.83; 20.0 8.11", "at_the_highest_stress_r2SCAN": {"space_group": "Cmc2_1 (36)", "stresses_xx_yy_zz_yz_xz_xy_GPa_tension_positive": [-0.03, 0.0, 12.3, 0.0, 0.0, 0.0], "bonds_in_the_cell_with_their_lengths_unstrained_and_here_ang": ["2 In–P: 2.56 to 2.88", "4 In–P: 2.56 to 2.61", "2 In–P: 2.56 to 2.56"], "structure": {"cell_ang": [[-2.005, 0.0, 4.272], [4.01, 0.0, 0.0], [0.0, 6.59, 0.0]], "atoms_ang": ["In 2.005 -0.030 1.538", "In 0.000 3.265 2.734", "P 2.005 2.514 1.246", "P 0.000 5.809 3.026"]}}, "gaps_there_on_HSE06's_mesh_eV": {"HSE06": 0.08, "r2SCAN": 0.19}, "run_times": ["r²SCAN relaxation of the crystal, in VASP (4 atoms): 426 s on 16 vCPUs (Intel Xeon).", "r²SCAN relaxations along the path, in VASP, 2 runs (4 atoms): 615 to 1,426 s each on 16 vCPUs (AMD EPYC, Intel Xeon).", "r²SCAN single point at the peak, and a trial of moments, in VASP (4 atoms): 254 s on 16 vCPUs (Intel Xeon).", "HSE06 single point at the peak, in VASP (4 atoms): 930 s on 32 vCPUs (AMD EPYC).", "r²SCAN single point at the peak, in VASP (4 atoms): 32 s on 16 vCPUs (Intel Xeon).", "r²SCAN phonons and stiffness of the unstrained crystal, in VASP (32 atoms): 4,390 s on 32 vCPUs (AMD EPYC).", "r²SCAN phonons and stiffness of the strained crystal, in VASP (32 atoms): 3,592 s on 32 vCPUs (AMD EPYC).", "PBEsol relaxation of the crystal, in VASP (4 atoms): 66 s on 16 vCPUs (Intel Xeon).", "PBEsol relaxations along the path, in VASP (4 atoms): 836 s on 16 vCPUs (AMD EPYC).", "RPBE relaxation of the crystal, in VASP (4 atoms): 83 s on 16 vCPUs (AMD EPYC).", "RPBE relaxations along the path, in VASP (4 atoms): 845 s on 16 vCPUs (AMD EPYC)."]}